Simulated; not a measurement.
{"series": "Vacancies, alone or with a guest, diffusing along the Σ5 (310)[001] symmetric tilt boundary of Si (diamond)", "what_changes": "the moving element or its charge", "about": "These values are gathered from the members' own records, and the series may have further members that aren't given here. A pair of members is compared in the methods that have both. The methods disagree on it if two put it in opposite orders, each by more than any stated margin, and it's otherwise too close to tell if one is within that margin. Signs are counted likewise. A percentage is null where the mean size is within the margin. Agreement between methods doesn't show that they're right.", "quantities": [{"quantity": "migration barrier in the easiest direction, in eV", "methods_and_checks": ["r²SCAN forms and saddles in the DFT code, from a learned potential's search, with the other methods as single points on those structures, scaled to their own lattices. They're at 0 K, with one defect in a small periodic cell. Each migration barrier counts from the lowest state in its own cell, so a boundary that binds the mover can have a higher one than the crystal and still carry more. A migration barrier leaves out the cost of forming the defect. A charged cell has no correction for its images. DD-PBE0 is a dielectric-dependent hybrid, whose share of exact exchange, 0.085, is one over r²SCAN's electronic permittivity of the host. Too few measurements could be compared to pass or fail our migration barriers in semiconductors. The mean error of r²SCAN was 1.39 eV for 5 activation energies of guests in polycrystalline Si, two of them of one guest (51% of their size, with 4 of ours too low). A dopant's measured one includes the cost of forming the defect that carries it, which a migration barrier doesn't. Counted instead from the dopant on its site, as we did only afterwards, As's two values are 30 and 33% too low."], "members": [{"member": "Ge in place of Si, with one Si vacancy, at charge 0", "r²SCAN": 2.34, "HSE06": 2.58, "DD-PBE0": 2.33, "PBEsol": 1.96}, {"member": "As in place of Si, with one Si vacancy, at charge 0", "r²SCAN": 2.31, "HSE06": 2.46, "DD-PBE0": 2.14, "PBEsol": 1.8}, {"member": "Sb in place of Si, with one Si vacancy, at charge 0", "r²SCAN": 1.84, "HSE06": 1.88, "DD-PBE0": 1.71, "PBEsol": 1.43}], "agreement": {"margin": 0.05, "all methods": {"on_each_member's_sign": {"agree": 3, "disagree": 0}, "on_each_pair's_order": {"agree": 2, "disagree": 0, "too_close_to_tell": 1}}, "HSE06 against r²SCAN": {"on_each_member's_sign": {"agree": 3, "disagree": 0}, "on_each_pair's_order": {"agree": 2, "disagree": 0, "too_close_to_tell": 1}, "mean_difference": 0.143, "mean_absolute_difference_as_percent_of_the_mean_size": 6.6, "mean_absolute_difference_in_changes_between_members_as_percent_of_their_mean_size": 40.0}, "DD-PBE0 against r²SCAN": {"on_each_member's_sign": {"agree": 3, "disagree": 0}, "on_each_pair's_order": {"agree": 2, "disagree": 0, "too_close_to_tell": 1}, "mean_difference": -0.103, "mean_absolute_difference_as_percent_of_the_mean_size": 4.8, "mean_absolute_difference_in_changes_between_members_as_percent_of_their_mean_size": 32.0}, "PBEsol against r²SCAN": {"on_each_member's_sign": {"agree": 3, "disagree": 0}, "on_each_pair's_order": {"agree": 2, "disagree": 0, "too_close_to_tell": 1}, "mean_difference": -0.433, "mean_absolute_difference_as_percent_of_the_mean_size": 20.0, "mean_absolute_difference_in_changes_between_members_as_percent_of_their_mean_size": 26.0}}}, {"quantity": "segregation energy of the lowest state, in eV (negative where it's bound)", "methods_and_checks": ["r²SCAN forms and saddles in the DFT code, from a learned potential's search, with the other methods as single points on those structures, scaled to their own lattices. They're at 0 K, with one defect in a small periodic cell. Each migration barrier counts from the lowest state in its own cell, so a boundary that binds the mover can have a higher one than the crystal and still carry more. A migration barrier leaves out the cost of forming the defect. A charged cell has no correction for its images. DD-PBE0 is a dielectric-dependent hybrid, whose share of exact exchange, 0.085, is one over r²SCAN's electronic permittivity of the host. Too few measurements could be compared to pass or fail our migration barriers in semiconductors. The mean error of r²SCAN was 1.39 eV for 5 activation energies of guests in polycrystalline Si, two of them of one guest (51% of their size, with 4 of ours too low). A dopant's measured one includes the cost of forming the defect that carries it, which a migration barrier doesn't. Counted instead from the dopant on its site, as we did only afterwards, As's two values are 30 and 33% too low."], "members": [{"member": "Ge in place of Si, with one Si vacancy, at charge 0", "r²SCAN": -1.66, "HSE06": -1.82, "DD-PBE0": -1.63, "PBEsol": -1.37}, {"member": "As in place of Si, with one Si vacancy, at charge 0", "r²SCAN": -1.07, "HSE06": -1.13, "DD-PBE0": -1.01, "PBEsol": -0.83}, {"member": "Sb in place of Si, with one Si vacancy, at charge 0", "r²SCAN": -1.23, "HSE06": -1.29, "DD-PBE0": -1.15, "PBEsol": -0.98}], "agreement": {"margin": 0.05, "all methods": {"on_each_member's_sign": {"agree": 3, "disagree": 0}, "on_each_pair's_order": {"agree": 3, "disagree": 0}}, "HSE06 against r²SCAN": {"on_each_member's_sign": {"agree": 3, "disagree": 0}, "on_each_pair's_order": {"agree": 3, "disagree": 0}, "mean_difference": -0.0933, "mean_absolute_difference_as_percent_of_the_mean_size": 7.1, "mean_absolute_difference_in_changes_between_members_as_percent_of_their_mean_size": 16.9}, "DD-PBE0 against r²SCAN": {"on_each_member's_sign": {"agree": 3, "disagree": 0}, "on_each_pair's_order": {"agree": 3, "disagree": 0}, "mean_difference": 0.0567, "mean_absolute_difference_as_percent_of_the_mean_size": 4.3, "mean_absolute_difference_in_changes_between_members_as_percent_of_their_mean_size": 8.5}, "PBEsol against r²SCAN": {"on_each_member's_sign": {"agree": 3, "disagree": 0}, "on_each_pair's_order": {"agree": 3, "disagree": 0}, "mean_difference": 0.26, "mean_absolute_difference_as_percent_of_the_mean_size": 19.7, "mean_absolute_difference_in_changes_between_members_as_percent_of_their_mean_size": 8.5}}}, {"quantity": "migration barrier in the easiest direction less the perfect crystal's, in eV", "methods_and_checks": ["r²SCAN forms and saddles in the DFT code, from a learned potential's search, with the other methods as single points on those structures, scaled to their own lattices. They're at 0 K, with one defect in a small periodic cell. Each migration barrier counts from the lowest state in its own cell, so a boundary that binds the mover can have a higher one than the crystal and still carry more. A migration barrier leaves out the cost of forming the defect. A charged cell has no correction for its images. DD-PBE0 is a dielectric-dependent hybrid, whose share of exact exchange, 0.085, is one over r²SCAN's electronic permittivity of the host. Too few measurements could be compared to pass or fail our migration barriers in semiconductors. The mean error of r²SCAN was 1.39 eV for 5 activation energies of guests in polycrystalline Si, two of them of one guest (51% of their size, with 4 of ours too low). A dopant's measured one includes the cost of forming the defect that carries it, which a migration barrier doesn't. Counted instead from the dopant on its site, as we did only afterwards, As's two values are 30 and 33% too low."], "members": [{"member": "Ge in place of Si, with one Si vacancy, at charge 0", "r²SCAN": 1.83, "HSE06": 1.97, "DD-PBE0": 1.76, "PBEsol": 1.62}, {"member": "As in place of Si, with one Si vacancy, at charge 0", "r²SCAN": 1.17, "HSE06": 1.29, "DD-PBE0": 1.03, "PBEsol": 0.83}, {"member": "Sb in place of Si, with one Si vacancy, at charge 0", "r²SCAN": 0.61, "HSE06": 0.64, "DD-PBE0": 0.56, "PBEsol": 0.55}], "agreement": {"margin": 0.05, "all methods": {"on_each_member's_sign": {"agree": 3, "disagree": 0}, "on_each_pair's_order": {"agree": 3, "disagree": 0}}, "HSE06 against r²SCAN": {"on_each_member's_sign": {"agree": 3, "disagree": 0}, "on_each_pair's_order": {"agree": 3, "disagree": 0}, "mean_difference": 0.0967, "mean_absolute_difference_as_percent_of_the_mean_size": 8.0, "mean_absolute_difference_in_changes_between_members_as_percent_of_their_mean_size": 9.0}, "DD-PBE0 against r²SCAN": {"on_each_member's_sign": {"agree": 3, "disagree": 0}, "on_each_pair's_order": {"agree": 3, "disagree": 0}, "mean_difference": -0.0867, "mean_absolute_difference_as_percent_of_the_mean_size": 7.2, "mean_absolute_difference_in_changes_between_members_as_percent_of_their_mean_size": 7.4}, "PBEsol against r²SCAN": {"on_each_member's_sign": {"agree": 3, "disagree": 0}, "on_each_pair's_order": {"agree": 3, "disagree": 0}, "mean_difference": -0.203, "mean_absolute_difference_as_percent_of_the_mean_size": 16.9, "mean_absolute_difference_in_changes_between_members_as_percent_of_their_mean_size": 23.0}}}, {"quantity": "activation energy of that mover's dilute flux in the easiest direction less the perfect crystal's, in eV (with the segregation energy counted)", "methods_and_checks": ["r²SCAN forms and saddles in the DFT code, from a learned potential's search, with the other methods as single points on those structures, scaled to their own lattices. They're at 0 K, with one defect in a small periodic cell. Each migration barrier counts from the lowest state in its own cell, so a boundary that binds the mover can have a higher one than the crystal and still carry more. A migration barrier leaves out the cost of forming the defect. A charged cell has no correction for its images. DD-PBE0 is a dielectric-dependent hybrid, whose share of exact exchange, 0.085, is one over r²SCAN's electronic permittivity of the host. Too few measurements could be compared to pass or fail our migration barriers in semiconductors. The mean error of r²SCAN was 1.39 eV for 5 activation energies of guests in polycrystalline Si, two of them of one guest (51% of their size, with 4 of ours too low). A dopant's measured one includes the cost of forming the defect that carries it, which a migration barrier doesn't. Counted instead from the dopant on its site, as we did only afterwards, As's two values are 30 and 33% too low."], "members": [{"member": "Ge in place of Si, with one Si vacancy, at charge 0", "r²SCAN": 0.17, "HSE06": 0.15, "DD-PBE0": 0.13, "PBEsol": 0.24}, {"member": "As in place of Si, with one Si vacancy, at charge 0", "r²SCAN": 0.1, "HSE06": 0.16, "DD-PBE0": 0.02, "PBEsol": 0.01}, {"member": "Sb in place of Si, with one Si vacancy, at charge 0", "r²SCAN": -0.61, "HSE06": -0.65, "DD-PBE0": -0.59, "PBEsol": -0.43}], "agreement": {"margin": 0.05, "all methods": {"on_each_member's_sign": {"agree": 2, "disagree": 0, "too_close_to_tell": 1}, "on_each_pair's_order": {"agree": 2, "disagree": 0, "too_close_to_tell": 1}}, "HSE06 against r²SCAN": {"on_each_member's_sign": {"agree": 3, "disagree": 0}, "on_each_pair's_order": {"agree": 2, "disagree": 0, "too_close_to_tell": 1}, "mean_difference": 0.0, "mean_absolute_difference_as_percent_of_the_mean_size": 13.6, "mean_absolute_difference_in_changes_between_members_as_percent_of_their_mean_size": 12.8}, "DD-PBE0 against r²SCAN": {"on_each_member's_sign": {"agree": 2, "disagree": 0, "too_close_to_tell": 1}, "on_each_pair's_order": {"agree": 3, "disagree": 0}, "mean_difference": -0.0333, "mean_absolute_difference_as_percent_of_the_mean_size": 15.9, "mean_absolute_difference_in_changes_between_members_as_percent_of_their_mean_size": 12.8}, "PBEsol against r²SCAN": {"on_each_member's_sign": {"agree": 2, "disagree": 0, "too_close_to_tell": 1}, "on_each_pair's_order": {"agree": 3, "disagree": 0}, "mean_difference": 0.0533, "mean_absolute_difference_as_percent_of_the_mean_size": 38.6, "mean_absolute_difference_in_changes_between_members_as_percent_of_their_mean_size": 34.6}}}]}